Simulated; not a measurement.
{"series": "O replaced by 2 X (0.9 per nm², or 1/2 for each (1×1) cell of the unreconstructed face), on bare monoclinic WO₃(001)", "what_changes": "the halogen X", "about": "These values are gathered from the members' own records, and the series may have further members that aren't given here. A pair of members is compared in the methods that have both. The methods disagree on it if two put it in opposite orders, each by more than any stated margin, and it's otherwise too close to tell if one is within that margin. Signs are counted likewise. A percentage is null where the mean size is within the margin. Agreement between methods doesn't show that they're right.", "quantities": [{"quantity": "the mean energy of O(surface) + 2 HX(g) → 2 X(surface) + H₂O(g), in eV", "methods_and_checks": ["r²SCAN+rVV10, on the lowest structures that a search on learned potentials and DFT's relaxations found. A mean or a change counts from the starting surface. RPBE, rev-vdW-DF2 and HSE06 are single points on the r²SCAN+rVV10 structures and lattice, and of those only rev-vdW-DF2 has dispersion. The cell keeps the untreated lattice, so a modified layer can be strained. Energies have no zero-point, thermal or spin–orbit terms, and none is a barrier. These values haven't been checked against measurements."], "members": [{"member": "F", "note": "Back bonds broken in the cell, besides those of the atoms that were exchanged: 0. Added atoms that lie beneath a neighbour: 1.", "r²SCAN+rVV10": -0.96, "RPBE": -0.39, "rev-vdW-DF2": -0.73, "HSE06": -0.61}, {"member": "Cl", "note": "The added atoms lie on the surface, and break none of its back bonds.", "r²SCAN+rVV10": -0.43, "RPBE": 0.58, "rev-vdW-DF2": -0.28, "HSE06": 0.11}, {"member": "Br", "note": "The added atoms lie on the surface, and break none of its back bonds.", "r²SCAN+rVV10": -0.55, "RPBE": 0.53, "rev-vdW-DF2": -0.39, "HSE06": 0.04}], "agreement": {"margin": 0.03, "all methods": {"on_each_member's_sign": {"agree": 1, "disagree": 2}, "on_each_pair's_order": {"agree": 3, "disagree": 0}}, "RPBE against r²SCAN+rVV10": {"on_each_member's_sign": {"agree": 1, "disagree": 2}, "on_each_pair's_order": {"agree": 3, "disagree": 0}, "mean_difference": 0.887, "mean_absolute_difference_as_percent_of_the_mean_size": 137.1, "mean_absolute_difference_in_changes_between_members_as_percent_of_their_mean_size": 96.2}, "rev-vdW-DF2 against r²SCAN+rVV10": {"on_each_member's_sign": {"agree": 3, "disagree": 0}, "on_each_pair's_order": {"agree": 3, "disagree": 0}, "mean_difference": 0.18, "mean_absolute_difference_as_percent_of_the_mean_size": 27.8, "mean_absolute_difference_in_changes_between_members_as_percent_of_their_mean_size": 15.1}, "HSE06 against r²SCAN+rVV10": {"on_each_member's_sign": {"agree": 1, "disagree": 2}, "on_each_pair's_order": {"agree": 3, "disagree": 0}, "mean_difference": 0.493, "mean_absolute_difference_as_percent_of_the_mean_size": 76.3, "mean_absolute_difference_in_changes_between_members_as_percent_of_their_mean_size": 45.3}}}, {"quantity": "the rise of the vacuum level over the slab's inside, in eV", "methods_and_checks": [{"for": ["F"], "about": "r²SCAN+rVV10, on the lowest structures that a search on learned potentials and DFT's relaxations found. A mean or a change counts from the starting surface. RPBE, rev-vdW-DF2 and HSE06 are single points on the r²SCAN+rVV10 structures and lattice, and of those only rev-vdW-DF2 has dispersion. The cell keeps the untreated lattice, so a modified layer can be strained. Energies have no zero-point, thermal or spin–orbit terms, and none is a barrier. These values haven't been checked against measurements. A rebuilt layer's shift of levels depends on the structure that its search ended in, which all the methods share. In 76 such layers a second search moved it by a mean 22% (0.24 eV) in r²SCAN+rVV10, and by up to 2 eV, with a change of sign. It moved 78 plain overlayers' shifts by a mean 4%, and seven of those by 0.05 to 0.5 eV."}, {"for": ["Cl", "Br"], "about": "r²SCAN+rVV10, on the lowest structures that a search on learned potentials and DFT's relaxations found. A mean or a change counts from the starting surface. RPBE, rev-vdW-DF2 and HSE06 are single points on the r²SCAN+rVV10 structures and lattice, and of those only rev-vdW-DF2 has dispersion. The cell keeps the untreated lattice, so a modified layer can be strained. Energies have no zero-point, thermal or spin–orbit terms, and none is a barrier. These values haven't been checked against measurements."}], "members": [{"member": "F", "r²SCAN+rVV10": 0.27, "RPBE": 0.26, "rev-vdW-DF2": 0.25, "HSE06": 0.29}, {"member": "Cl", "r²SCAN+rVV10": 0.3, "RPBE": 0.3, "rev-vdW-DF2": 0.26, "HSE06": 0.3}, {"member": "Br", "r²SCAN+rVV10": 0.22, "RPBE": 0.19, "rev-vdW-DF2": 0.1, "HSE06": 0.23}], "agreement": {"margin": 0.03, "all methods": {"on_each_member's_sign": {"agree": 3, "disagree": 0}, "on_each_pair's_order": {"agree": 2, "disagree": 0, "too_close_to_tell": 1}}, "RPBE against r²SCAN+rVV10": {"on_each_member's_sign": {"agree": 3, "disagree": 0}, "on_each_pair's_order": {"agree": 2, "disagree": 0, "too_close_to_tell": 1}, "mean_difference": -0.0133, "mean_absolute_difference_as_percent_of_the_mean_size": 5.1, "mean_absolute_difference_in_changes_between_members_as_percent_of_their_mean_size": 37.5}, "rev-vdW-DF2 against r²SCAN+rVV10": {"on_each_member's_sign": {"agree": 3, "disagree": 0}, "on_each_pair's_order": {"agree": 2, "disagree": 0, "too_close_to_tell": 1}, "mean_difference": -0.06, "mean_absolute_difference_as_percent_of_the_mean_size": 22.8, "mean_absolute_difference_in_changes_between_members_as_percent_of_their_mean_size": 125.0}, "HSE06 against r²SCAN+rVV10": {"on_each_member's_sign": {"agree": 3, "disagree": 0}, "on_each_pair's_order": {"agree": 2, "disagree": 0, "too_close_to_tell": 1}, "mean_difference": 0.01, "mean_absolute_difference_as_percent_of_the_mean_size": 3.8, "mean_absolute_difference_in_changes_between_members_as_percent_of_their_mean_size": 25.0}}}, {"quantity": "the energy to take off WO₂X₂(g), in eV", "methods_and_checks": ["r²SCAN+rVV10. Each value is one local removal from the lowest structure that a search found, with ligands from within 5 Å. What stays behind was only relaxed, so a value is an upper bound, and can jump by several eV between members with the atom that was within reach and how well its hole heals. All the methods share those structures, so their agreement doesn't make such a jump a trend in etching. None has been checked against a measurement. RPBE, rev-vdW-DF2 and HSE06 are single points on the r²SCAN+rVV10 structures and lattice, and of those only rev-vdW-DF2 has dispersion. The cell keeps the untreated lattice, so a modified layer can be strained. Energies have no zero-point, thermal or spin–orbit terms, and none is a barrier."], "members": [{"member": "F", "note": "Bonds cut: 5 W–O and 3 W–F. It had 2 of its 4 ligands, and took 2 from other atoms.", "r²SCAN+rVV10": 4.69, "RPBE": 1.92, "rev-vdW-DF2": 3.99, "HSE06": 3.45}, {"member": "Cl", "note": "Bonds cut: 5 W–O and 1 W–Cl. It had 3 of its 4 ligands, and took 1 from other atoms.", "r²SCAN+rVV10": 4.14, "RPBE": 0.92, "rev-vdW-DF2": 3.49, "HSE06": 2.59}, {"member": "Br", "note": "Bonds cut: 5 W–O and 1 W–Br. It had 3 of its 4 ligands, and took 1 from other atoms.", "r²SCAN+rVV10": 4.17, "RPBE": 0.89, "rev-vdW-DF2": 3.52, "HSE06": 2.56}], "agreement": {"margin": 0.03, "all methods": {"on_each_member's_sign": {"agree": 3, "disagree": 0}, "on_each_pair's_order": {"agree": 2, "disagree": 0, "too_close_to_tell": 1}}, "RPBE against r²SCAN+rVV10": {"on_each_member's_sign": {"agree": 3, "disagree": 0}, "on_each_pair's_order": {"agree": 2, "disagree": 0, "too_close_to_tell": 1}, "mean_difference": -3.09, "mean_absolute_difference_as_percent_of_the_mean_size": 71.3, "mean_absolute_difference_in_changes_between_members_as_percent_of_their_mean_size": 92.7}, "rev-vdW-DF2 against r²SCAN+rVV10": {"on_each_member's_sign": {"agree": 3, "disagree": 0}, "on_each_pair's_order": {"agree": 2, "disagree": 0, "too_close_to_tell": 1}, "mean_difference": -0.667, "mean_absolute_difference_as_percent_of_the_mean_size": 15.4, "mean_absolute_difference_in_changes_between_members_as_percent_of_their_mean_size": 9.1}, "HSE06 against r²SCAN+rVV10": {"on_each_member's_sign": {"agree": 3, "disagree": 0}, "on_each_pair's_order": {"agree": 2, "disagree": 0, "too_close_to_tell": 1}, "mean_difference": -1.47, "mean_absolute_difference_as_percent_of_the_mean_size": 33.8, "mean_absolute_difference_in_changes_between_members_as_percent_of_their_mean_size": 67.3}}}]}